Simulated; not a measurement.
{"material": "amorphous Ge₂₇Si₁₈Se₅₅", "family": "chalcogenide glasses", "design": {"Ge": 27, "As": 0, "Sb": 0, "Si": 18, "Ga": 0, "chalcogens": {"Se": 100}}, "nominal_atomic_percent": {"Ge": 27, "Si": 18, "Se": 55.0}, "method": "One small cell of this glass, which a learned potential quenched from the melt. r²SCAN-D3 in the DFT code relaxed the atoms without spin, in a cell whose volume the potential had set, and HSE06 was run on the result. A gap lies between a cell's highest filled and lowest empty levels at Γ. The gap without tail states leaves about four orbitals per hundred atoms out of each band. The formation energy is from the elements' crystals, with no correction. The quench is many orders of magnitude faster than any real melt's, and the glass has no hydrogen or pores, so a deposited film may be denser or lighter. This composition may crystallise or unmix when it is really melted. In tests r²SCAN-D3 lowered the potential's resting cells by 20 to 75 meV/atom, so the potential's structures are approximate.", "check_against_measurements": "None of these values has been checked against measurements.", "atoms_in_the_cell": {"Ge": 21, "Se": 43, "Si": 14}, "shows_crystalline_order": false, "formation_energy_ev_per_atom": -0.223, "r2scan_gap_ev": 1.188, "r2scan_gap_without_tail_states_ev": 1.913, "hse06_gap_ev": 1.567, "hse06_gap_without_tail_states_ev": 2.34, "relaxation": {"converged": true, "steps": 30, "energy_change_ev": -5.756, "largest_force_left_ev_per_angstrom": 0.031}, "structure_from_the_learned_potential": {"cubic_cell_side_angstrom": 13.13, "positions_angstrom": {"Ge": [[2.406, 4.512, 12.789], [5.763, 4.189, 5.755], [3.428, 7.442, 0.824], [12.204, 8.771, 1.394], [6.693, 7.539, 7.192], [7.565, 0.5, 2.19], [8.835, 0.168, 11.154], [3.346, 3.204, 8.0], [12.629, 1.055, 2.696], [7.035, 10.916, 13.053], [0.305, 9.338, 8.485], [9.421, 5.39, 6.453], [9.944, 12.29, 4.865], [11.538, 1.919, 6.942], [0.823, 6.981, 11.822], [5.201, 10.615, 1.638], [5.64, 4.311, 1.853], [10.104, 3.212, 5.363], [11.764, 6.342, 6.031], [6.507, 11.723, 3.576], [0.221, 1.354, 11.925]], "Se": [[5.578, 8.163, 2.221], [0.605, 1.356, 6.067], [9.963, 13.1, 7.29], [12.301, 12.807, 0.588], [6.277, 12.172, 11.094], [5.06, 12.418, 5.354], [5.995, 5.597, 12.646], [13.12, 9.476, 12.108], [2.347, 0.133, 12.015], [11.167, 7.973, 4.287], [9.829, 8.153, 11.566], [10.269, 11.366, 10.609], [1.558, 8.735, 2.227], [11.822, 2.822, 9.141], [9.612, 1.134, 3.531], [1.529, 4.859, 7.094], [12.172, 11.531, 4.456], [8.902, 12.346, 0.497], [6.724, 2.766, 10.567], [6.237, 8.367, 10.409], [8.774, 5.492, 8.776], [4.12, 2.669, 0.602], [10.88, 9.434, 7.579], [12.153, 4.369, 4.284], [7.419, 10.756, 7.776], [7.473, 6.094, 5.19], [3.661, 9.549, 12.522], [5.12, 5.268, 8.097], [12.264, 6.336, 0.637], [9.841, 4.401, 11.909], [2.721, 3.69, 3.927], [8.423, 10.516, 4.343], [12.535, 6.28, 9.878], [0.561, 3.038, 0.864], [2.174, 0.136, 2.712], [3.982, 10.836, 8.614], [2.184, 3.535, 10.333], [8.901, 6.634, 1.814], [0.272, 11.85, 8.547], [4.984, 8.679, 5.754], [1.133, 9.086, 6.175], [7.292, 2.599, 6.915], [7.713, 3.033, 1.265]], "Si": [[1.434, 12.353, 0.706], [2.385, 2.365, 2.092], [7.652, 3.952, 12.303], [12.139, 9.56, 5.599], [7.704, 8.785, 12.133], [0.887, 3.458, 5.296], [7.025, 4.041, 8.657], [6.031, 10.483, 9.553], [7.068, 7.307, 0.67], [1.699, 10.078, 0.387], [5.335, 10.658, 6.771], [10.083, 6.388, 13.007], [0.39, 4.357, 9.142], [11.183, 11.553, 8.542]]}}, "structure_relaxed_by_dft": {"cubic_cell_side_angstrom": 13.13, "positions_angstrom": {"Ge": [[2.623, 3.887, 12.198], [5.945, 4.775, 5.375], [2.852, 7.098, 0.525], [11.961, 8.58, 1.129], [7.687, 8.691, 6.355], [7.421, 0.236, 2.691], [8.685, 0.156, 11.605], [3.669, 3.168, 7.727], [12.387, 0.554, 3.099], [6.739, 10.744, 0.137], [0.638, 10.071, 8.727], [9.609, 5.639, 6.459], [9.701, 11.827, 5.309], [11.197, 2.397, 6.901], [1.12, 5.958, 12.124], [4.786, 10.301, 1.731], [6.353, 2.56, 2.468], [9.533, 3.477, 5.263], [11.995, 6.512, 6.362], [6.234, 11.373, 3.557], [0.149, 1.093, 11.946]], "Se": [[5.615, 7.998, 2.317], [0.195, 1.478, 6.139], [9.935, 0.724, 8.096], [12.213, 12.65, 0.638], [6.143, 12.287, 11.448], [5.062, 12.598, 5.329], [5.798, 5.483, 12.511], [12.858, 9.43, 12.074], [2.323, 13.03, 12.083], [11.554, 8.208, 4.639], [9.732, 8.255, 11.745], [10.002, 11.367, 10.683], [1.309, 8.469, 2.08], [11.724, 3.921, 8.749], [9.446, 0.686, 3.86], [1.899, 4.825, 6.823], [11.82, 11.312, 3.897], [8.62, 12.081, 0.841], [6.751, 2.839, 10.194], [6.262, 8.599, 10.264], [8.541, 5.976, 8.601], [4.498, 1.665, 1.057], [11.264, 10.088, 7.69], [12.316, 4.754, 4.396], [7.337, 11.405, 7.97], [7.782, 6.457, 4.982], [3.377, 9.102, 12.224], [5.039, 5.306, 7.974], [12.096, 6.087, 0.516], [9.65, 4.481, 11.484], [2.788, 3.174, 4.011], [8.21, 10.104, 4.194], [0.833, 6.599, 9.825], [0.964, 2.9, 0.751], [1.884, 12.912, 2.857], [3.95, 11.24, 8.736], [2.06, 2.926, 9.832], [8.719, 6.25, 1.634], [0.23, 12.591, 9.168], [5.222, 8.875, 6.132], [1.517, 10.035, 6.323], [7.305, 2.93, 6.573], [7.892, 2.5, 0.55]], "Si": [[1.323, 12.071, 0.713], [2.543, 1.89, 2.113], [7.483, 3.998, 12.062], [12.547, 9.966, 5.652], [7.528, 8.737, 12.177], [0.823, 3.461, 5.209], [7.06, 4.294, 8.435], [5.987, 10.801, 9.699], [6.856, 7.141, 0.63], [1.543, 9.8, 0.2], [5.317, 10.992, 6.882], [9.945, 6.243, 12.854], [0.734, 4.543, 8.877], [11.192, 12.158, 8.92]]}}, "run_times": ["a learned potential's quench at 0.5 K/ps in LAMMPS, 4 melts to a run, 4 runs (400 atoms): 4,458 to 8,470 s each on 4 vCPUs (AMD EPYC, Intel Xeon).", "a learned potential's quench of 6 small cells in LAMMPS (78 atoms): 211 s on 4 vCPUs (AMD EPYC).", "r²SCAN-D3 relaxation, 6 runs (78 to 82 atoms): 136 to 207 s each on 16 vCPUs (AMD EPYC, Intel Xeon).", "r²SCAN-D3 single point, 6 runs (78 to 82 atoms): 12 to 34 s each on 16 vCPUs (AMD EPYC, Intel Xeon).", "HSE06 single point, 6 runs (78 to 82 atoms): 24 to 94 s each on 16 vCPUs (AMD EPYC, Intel Xeon)."]}